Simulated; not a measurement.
{"reaction": "Si(OCH3)2(OH)2 + H2O → Si(OCH3)(OH)3 + CH3OH", "what": "Protolysis in the gas: the OH of H2O takes the place of CH3O on Si, and that leaves with its H.", "about": "One reaction of two uncharged molecules in the gas. The first is a precursor for atomic layer or chemical vapour deposition, a fragment of one or the product of its earlier exchanges, and the other a co-reactant, etchant, by-product or radical that it may meet. Such reactions run where doses overlap, and are only analogues of those on a surface. The reaction was listed by rule, so the same pair may react faster in another way, and its molecules may never have been made. Each is taken as a monomer, though some, such as BH3 and many of Al's, dimerise. Formulas show which atoms are joined, and no multiple bonds.", "method": {"program": "PySCF 2.15.1, in Gaussian basis sets with density fitting. Elements beyond Kr have scalar-relativistic core potentials, and lighter ones no relativity.", "search": "The learned potential OrbMol-v2 searched each molecule's shapes, conformers and spins. It sought the path from random guesses with the bonds half made, and by drawing the free molecules together, and followed each saddle down on both sides. Isomers of one complex are taken to interconvert freely.", "structures": "The lowest few forms of each molecule and the lowest path's saddles were relaxed in ωB97X-D3(BJ), in def2-TZVP with def2-SVP on C and H. So were that path's intermediates, and the reactants' complex and the deepest one where the potential binds them by over 34 kJ/mol, in one whole spin. That functional also gave the harmonic vibrations (by finite differences), the dipoles, the Mayer bond orders and the Hirshfeld charges, whose free atoms are spherical, spin-restricted Hartree–Fock ones.", "energies": "Single points on those structures in def2-TZVPD, with no counterpoise correction. ωB97M-V is the main method, and each molecule has the spin that is lowest in it. Open shells are unrestricted, and so is a singlet saddle, pair's complex or molecule with a partly filled d shell, where ωB97X-D3(BJ) finds that lower. Those states were tested for stability only in that functional, from which the others start. The d⁰ molecules of Cr, Ru and Os were tested too, unless a doubt says otherwise, but are taken as open shells only where all four functionals prefer that by 8 kJ/mol or more, since exact exchange favours it. Other singlet molecules are restricted and untested. r²SCAN has no exact exchange, and usually puts barriers too low. Spin–orbit coupling is left out, but for the levels of free O, OH and halogen atoms, which are from separate first-order PBE0 runs in our DFT code.", "CCSD(T)": "On restricted Hartree–Fock orbitals with a frozen core, in def2-TZVPP, plus MP2's change on going to def2-QZVPP. It isn't extrapolated to a complete basis. Transition metals' outer s and p shells, and the d shells of Ga to Br and In to I, are correlated in these valence bases with no counterpoise correction, which overbinds their saddles and complexes (by up to 26 kJ/mol, or 39%, in a few tests in MP2).", "thermal_terms": "Ideal gases at 1 bar, of rigid rotors with unscaled harmonic vibrations, each in one conformer. The entropy of modes under about 100 cm⁻¹ is damped by Grimme's formula. All the methods share these terms.", "rates": "Transition-state theory from the free reactants over each saddle, with Eckart's tunnelling. That is in series with their meeting, as hard spheres 5 Å across, and with the products' parting, by detailed balance with such a meeting (or for a single product, with its falling apart at kT/h). They're forward rates, in the limit of high pressure, with any complex in a steady state. An error of 10 kJ/mol changes one eightfold at 300 °C. The shared entropies' error can be tenfold too, and isn't in the spread."}, "known_errors": ["Against measurements on small molecules, ωB97M-V missed three of our five marks. Its reaction enthalpies are off by 7 kJ/mol on average (8%) in 27 cases with no transition metal, which passed, and by 20 (24%) in 14 with one, which missed. Its 16 rates of abstraction are off threefold on average, which passed. Its 12 other rates are off twentyfold, and their changes between like cases by 106%, which missed. The worst are its only two of transition metals: Ti(NMe2)4 with NH3 is ten million times too slow, for no known reason, and Fe(CO)4 with H2, which changes spin, 20,000 times too fast. Its 20 activation energies are off by 7 kJ/mol (42%), which missed. In that order CCSD(T), which lacks that Ti case, is off by 6%, 16%, elevenfold, eightfold and 21%. Four more cases have no calculated rate. Nearly all the rates are of silanes and germanes, and none is of Mo, W, Ru, Rh or Ir, nor of an exchange between centres, a silylation, an addition to an oxo or a transfer of O.", "In 47 random cases with a rate, most of them small, a separate search from other random starts gave one over ten times higher in 1 (2%), by 300,000 times, and over ten times lower in 2.", "DFT refines only the potential's lowest saddle for a stage, unless that fails. "], "molecules": {"Si(OCH3)2(OH)2": {"spin": "singlet", "reacting_bonds": ["Si–O 1.63 Å, order 1.20"], "charges_e": ["Si +0.56"], "dipole_D": 0.19, "symmetry_number": 1}, "H2O": {"spin": "singlet", "reacting_bonds": ["H–O 0.96 Å, order 1.00"], "dipole_D": 2.05, "symmetry_number": 2}, "Si(OCH3)(OH)3": {"spin": "singlet", "reacting_bonds": ["Si–O 1.64 Å, order 1.26"], "charges_e": ["Si +0.56"], "dipole_D": 0.38, "symmetry_number": 1}, "CH3OH": {"spin": "singlet", "reacting_bonds": ["H–O 0.96 Å, order 0.98"], "dipole_D": 1.78, "symmetry_number": 1}}, "reaction_enthalpy_at_298_K_kJ_mol": {"ωB97M-V": 3.5, "PW6B95-D3(BJ)": 2.5, "PBE0-D3(BJ)": 2.4, "r²SCAN-D4": 2.5, "CCSD(T)": 4.1, "range": "1.7 kJ/mol, of values near zero", "signs": "agree"}, "of_which_zero_point_kJ_mol": 4.0, "reaction_entropy_at_298_K_J_mol_K": 13.7, "ωB97M-V_reaction_free_energy_at_1_bar_kJ_mol": {"100 °C": -2.1, "200 °C": -4.2, "300 °C": -6.3, "400 °C": -8.6}, "paths": [{"whole_spin": "singlet", "tries": 224, "path": "The lowest found. A lower one may exist.", "stages": [{"saddle_between": "the reactants' complex and the products' complex, by descents on the potential, whose saddle is like this one", "imaginary_mode_cm-1": "830i", "enthalpy_over_the_free_reactants_at_298_K_kJ_mol": {"ωB97M-V": 73.6, "PW6B95-D3(BJ)": 75.1, "PBE0-D3(BJ)": 70.1, "r²SCAN-D4": 64.2, "CCSD(T)": 80.8, "range": "16.6 kJ/mol, 23% of their mean size", "signs": "agree"}, "of_which_zero_point_kJ_mol": 8.1, "entropy_at_298_K_J_mol_K": -181.7, "parting": ["Si–O 1.82 Å, order 0.71", "H–O 1.31 Å, order 0.38"], "forming": ["Si–O 1.90 Å, order 0.81", "H–O 1.13 Å, order 0.56"], "charge_on_the_first_reactants_atoms_e": -0.02, "structure_Å": "C 0.00 0.00 0.00; H 0.44 0.20 -1.00; H -1.00 0.45 0.04; H 0.64 0.49 0.75; O -0.12 -1.38 0.25; Si 1.17 -2.44 0.10; O 2.33 -1.49 0.80; H 3.20 -1.90 0.77; O 0.40 -3.73 0.80; H -0.43 -3.45 1.20; O 1.16 -2.40 -1.72; C -0.03 -2.56 -2.48; H -0.51 -3.53 -2.25; H -0.72 -1.75 -2.22; H 0.22 -2.52 -3.55; O 2.50 -3.66 -0.49; H 2.27 -4.55 -0.19; H 1.89 -3.25 -1.58"}], "lowest_complexes_found": [{"what": "the products' complex", "enthalpy_over_the_free_reactants_at_298_K_kJ_mol": {"ωB97M-V": -30.8, "PW6B95-D3(BJ)": -28.5, "PBE0-D3(BJ)": -32.6, "r²SCAN-D4": -34.2, "range": "5.7 kJ/mol, 18% of their mean size", "signs": "agree"}, "entropy_at_298_K_J_mol_K": -140.8, "parting": ["Si–O 3.35 Å, order 0.03", "H–O 3.70 Å, order 0.00"], "forming": ["Si–O 1.64 Å, order 1.26", "H–O 0.97 Å, order 0.95"], "charge_on_the_first_reactants_atoms_e": -0.02}, {"what": "the reactants' complex", "enthalpy_over_the_free_reactants_at_298_K_kJ_mol": {"ωB97M-V": -30.9, "PW6B95-D3(BJ)": -28.2, "PBE0-D3(BJ)": -32.2, "r²SCAN-D4": -33.3, "range": "5.1 kJ/mol, 16% of their mean size", "signs": "agree"}, "entropy_at_298_K_J_mol_K": -137.1, "parting": ["Si–O 1.65 Å, order 1.09", "H–O 0.98 Å, order 0.97"], "forming": ["Si–O 3.40 Å, order 0.04", "H–O 1.96 Å, order 0.04"], "charge_on_the_first_reactants_atoms_e": -0.03}]}], "rates": {"°C": [100, 200, 300, 400], "log10_rate_constant_cm3_per_molecule_and_s": {"ωB97M-V": [-26.0, -23.6, -22.1, -21.0], "PW6B95-D3(BJ)": [-26.2, -23.8, -22.2, -21.1], "PBE0-D3(BJ)": [-25.5, -23.3, -21.8, -20.7], "r²SCAN-D4": [-24.6, -22.6, -21.2, -20.2], "CCSD(T)": [-27.0, -24.4, -22.7, -21.5], "range": [2.4, 1.8, 1.5, 1.3]}, "ωB97M-V_log10_chance_per_collision": [-16.7, -14.4, -12.9, -11.8], "ωB97M-V_limited_at_300_°C_by": "a saddle", "ωB97M-V_tunnelling_factor_at_the_highest_saddle": [1.6, 1.3, 1.2, 1.2]}, "run_times": ["search over shapes, conformers and spins, with the learned potential OrbMol-v2, 4 runs (3 to 15 atoms): 12 to 51 s each on 4 vCPUs (AMD EPYC, Intel Xeon).", "ωB97X-D3(BJ) relaxations and vibrations, and single points in four functionals, in PySCF, 2 runs (12 to 15 atoms): 394 to 966 s each on 8 vCPUs (AMD EPYC, Intel Xeon).", "ωB97X-D3(BJ) relaxations and vibrations, and single points in four functionals, in PySCF, 2 runs (3 to 6 atoms): 18 to 31 s each on 4 vCPUs (AMD EPYC).", "search for a reaction's path, with the learned potential OrbMol-v2, 2 runs (18 atoms): 526 to 601 s each on 16 vCPUs (AMD EPYC).", "ωB97X-D3(BJ) saddle search and vibrations, and single points in four functionals, in PySCF (18 atoms): 914 s on 8 vCPUs (AMD EPYC).", "ωB97X-D3(BJ) relaxation of a complex, its vibrations, and single points in four functionals, in PySCF, 2 runs (18 atoms): 843 to 1,087 s each on 8 vCPUs (AMD EPYC).", "CCSD(T) in a triple-zeta basis, and MP2 in that and a quadruple-zeta one, in PySCF (18 atoms): 4,350 s on 32 vCPUs (AMD EPYC).", "CCSD(T) in a triple-zeta basis, and MP2 in that and a quadruple-zeta one, in PySCF, 2 runs (12 to 15 atoms): 680 to 1,183 s each on 16 vCPUs (AMD EPYC).", "CCSD(T) in a triple-zeta basis, and MP2 in that and a quadruple-zeta one, in PySCF, 2 runs (3 to 6 atoms): 5 to 21 s each on 4 vCPUs (AMD EPYC)."]}